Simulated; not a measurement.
{"formula": "Sc3MnSi3", "space_group": "C2/m", "property": "plasma frequency and Fermi velocity", "method": {"name": "r²SCAN", "program": "The DFT code and BoltzTraP2 26.3.1", "known_error": "In our tests on 28 metals, its plasma frequencies missed the measured ones by 13% in the median and were mostly too high, most of all in the magnets Fe and FeSn, at 1.7 and 2.6 times the measured."}, "notes": ["BoltzTraP2 interpolated the bands from 2472 irreducible k-points. The sums over the Fermi surface are at 300 K, without spin–orbit coupling. The plasma frequency is Drude's, unscreened. All electrons are taken to have one mean free path λ, which isn't calculated. Correlations that make electrons heavier are left out.", "These are the figures of the magnetic order that is given, and can change much with that order.", "The remaining notes are on the crystal's structure and ground state.", "r²SCAN can give a metal moments that are too large, or that the real one lacks, and can choose the wrong order."], "structure": {"cell": {"a": 10.089, "b": 3.996, "c": 12.872, "beta": 109.87}, "sites": [["Sc", "4i", 0.0172, 0, 0.3757], ["Sc", "4i", 0.1042, 0, 0.9227], ["Sc", "4i", 0.2398, 0, 0.2272], ["Mn", "4i", 0.2586, 0, 0.5925], ["Si", "4i", 0.3746, 0, 0.4542], ["Si", "4i", 0.386, 0, 0.9246], ["Si", "4i", 0.4652, 0, 0.7676]], "relaxed_in": "r²SCAN", "starting_structure": "a guess, made by putting other elements into another crystal's structure, and relaxing or resizing it with learned potentials"}, "values": {"plasma_frequency_eV": 1.54, "rms_fermi_velocity_1e5_m_per_s": 1.65, "resistivity_times_mean_free_path_1e-16_ohm_m2": 38.2, "lowest_plasma_frequency_eV": 1.24, "highest_plasma_frequency_eV": 1.74, "resistivity_times_mean_free_path_along_best_axis_1e-16_ohm_m2": 30.7, "resistivity_times_mean_free_path_along_worst_axis_1e-16_ohm_m2": 56.6}, "ground_state": {"method": "r²SCAN", "program": "dft", "energy_above_hull_meV_per_atom": 10, "magnetic_order": "antiferromagnetic"}, "notes_on_the_results": {"notes": ["The plasma frequency is 1.74 eV at 8° from a, 1.58 at 8° from the normal to the ab plane and 1.24 along b, with a root mean square of 1.54. On their own k-mesh, these sums have 0.58 states per eV and atom at the Fermi level.", "The resistivity times λ is 30.7 × 10⁻¹⁶ Ω m² at 6° from the normal to the bc plane, 35.5 at 6° from c and 56.6 along b, with a harmonic mean of 38.2."]}, "run_times": {"this_property": ["r²SCAN single point with band energies, 16 runs (28 atoms, 240 k-points, spin-polarised): from 1.8 min (bands at 48 k-points) to 5.3 min (bands at 412 k-points) on 16 vCPUs (AMD EPYC), summing to 66 min.", "BoltzTraP2, band interpolation and Boltzmann transport, 5 runs (28 atoms): from 6 s (24 bands, 48 irreducible k-points) to 53 s (26 bands, 2,472 irreducible k-points) on 4 vCPUs (AMD EPYC), summing to 83 s.", "Together these used 18 vCPU-hours."]}}